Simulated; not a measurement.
{"material": "I4/mcm BaTe₂(100) on Fm-3m SrO(100)", "family": "junctions of semiconductors and insulators", "design": {"substrate": "SrO", "film": "BaTe2", "fit": 1}, "method": "One abrupt interface between two stoichiometric slabs in vacuum, at 0 K, with the film strained to the substrate. Indices are on the axes of each space group's standard setting. Each crystal was relaxed beforehand in r²SCAN+rVV10 in VASP. The learned potential PET-MAD ranked its faces and endings, and with D3 chose the arrangement, and but for magnetic metals and some other magnets set the film's thinning and inner displacements and each slab's far face, which DFT holds as they are. r²SCAN+rVV10 in our DFT code (PAW, 480 eV, dipole correction) relaxed up to 6 Å on each side of the interface, and the same atoms of each slab alone, for up to three pairs of endings. The values are those of the pair with the highest work of separation less the cost of its two cuts, which is the potential's less what the bare slabs gain in DFT. Band edges are those of the unstrained bulk crystals in HSE06, plus any spin–orbit shift from r²SCAN in VASP, lined up by the atoms' potentials in each slab's middle, and followed to the interface along any field there.", "check_against_measurements": {"summary": "The valence offsets were compared with published measurements on 103 pairs, whatever face was measured, and the conduction offsets on 40, many of them derived from measured gaps. They were 0.91 and 0.93 eV off (root mean square). Half of the valence offsets were within 0.38 eV, but 19 missed by over 1 eV, and the worst by 3.9 eV. Sorted afterwards, those with a face that is said to be made neutral by a partly filled plane, or with a warning of a field, did no better than predicting no change, and those with a gap of over 6 eV were about 1.2 eV off. The work and the dipole are unchecked. About a fifth of the library was added after this comparison: most of its magnets, ordered alloys and semimetals, every crystal of over 24 atoms, and those with Pr, Nd or a noble gas.", "properties": {"valence offset": {"bar": "missed, with a mean error in a change of 0.92 eV, against a bar of 0.35 and 1.76 for predicting no change", "least_change_taken_as_resolved": "0.95 eV"}, "conduction offset": {"bar": "missed, with a mean error in a change of 0.70 eV, against a bar of 0.35 and 1.42 for predicting no change", "least_change_taken_as_resolved": "0.95 eV"}}}, "known_limit": "Our DFT code often warns that a k-mesh, which is shifted off Γ, lacks the crystal's symmetry. For 107 bulk crystals with that warning, the HSE06 gaps were within 0.1 eV of VASP's. Its effect on the slabs is untested.", "warnings": ["Nothing tests how far the two crystals would react in time, or whether this interface could be grown. Other faces, endings or oxygen contents can give very different values."], "substrate": {"formula": "SrO", "space_group": "Fm-3m", "lattice_lengths_A": [5.149, 5.149, 5.149], "face": "(100)", "cells_in_the_ending": 1, "outer_planes_before_relaxing": "SrO, SrO at 2.6 Å", "on_the_relaxed_bare_face": "each element's outermost atom lies at a depth of 0.0 Å for Sr and 0.1 Å for O", "hse06_gap_eV": 4.77, "r2scan_rvv10_gap_without_spin_orbit_coupling_eV": 3.75, "spin_orbit_coupling_included": true, "bare_ionisation_energy_eV": 4.81, "bare_electron_affinity_eV": 0.04}, "film": {"formula": "BaTe2", "space_group": "I4/mcm", "lattice_lengths_A": [7.206, 7.206, 8.941], "face": "(100)", "cells_in_the_ending": 1, "outer_planes_before_relaxing": "Te₂, Ba₂ at 1.0 Å, Te₂ at 2.0 Å", "on_the_relaxed_bare_face": "each element's outermost atom lies at a depth of 0.0 Å for Te and 1.1 Å for Ba", "note": "The lattice lengths are the unstrained crystal's, and the bare levels the strained film's.", "hse06_gap_eV": 1.08, "r2scan_rvv10_gap_without_spin_orbit_coupling_eV": 0.75, "spin_orbit_coupling_included": true, "bare_ionisation_energy_eV": 4.43, "bare_electron_affinity_eV": 3.35}, "fit": "2 cells of BaTe₂(100) on 10 of SrO(100), with [010] along [011], in 132.6 Å² and 224 atoms; the film is strained by +1.8% and +1.1% in the plane and −1.2% along its normal", "values": {"valence_offset_eV": 1.96, "conduction_offset_eV": -1.73, "work_of_separation_J_per_m2": 0.4, "shortest_distance_across_A": 2.26, "interface_dipole_eV": 1.58, "alignment": "straddling (type I), with the lower conduction edge in BaTe₂ and the higher valence edge in BaTe₂"}, "standard_errors": {}, "definitions": {"valence_offset_eV": "The film's valence edge less the substrate's.", "conduction_offset_eV": "The film's conduction edge less the substrate's.", "work_of_separation_J_per_m2": "The energy to part the interface into two relaxed slabs, with the film still strained.", "shortest_distance_across_A": "The shortest distance between an atom of the substrate and one of the film.", "interface_dipole_eV": "How far joining raises the film's levels against the substrate's, from where a common vacuum level puts them."}, "search": ["the learned potential PET-MAD, with D3's dispersion, relaxed 32 placings, and has a work of separation of 0.43 J/m² for this one", "SrO ends, before relaxing and in one cell of its face, in SrO, SrO at 2.6 Å", "BaTe₂ ends, before relaxing and in one cell of its face, in Te₂, Ba₂ at 1.0 Å, Te₂ at 2.0 Å"], "other_endings": [], "bonding": "shortest distance across 2.26 Å (Te–O, the film's atom first); contacts within 1.17 times their covalent radii and 0.7 Å of both atoms' shortest: Te–O 1.5 per nm² at 2.26 Å, Te–Sr 2.3 per nm² at 3.33–3.42 Å, Ba–Sr 2.3 per nm² at 4.32–4.77 Å", "structure": {"cell_A": [[7.282, 0.0, 0.0], [0.0, 18.204, 0.0], [0.0, 0.0, 56.0]], "symbols": "Sr O Sr O Sr O Sr O Sr O Sr O Sr O Sr O Sr O Sr O Sr O Sr O Sr O Sr O Sr O Sr O Sr O Sr O Sr O Sr O Sr O Sr O Sr O Sr O Sr O Sr O Sr O Sr O Sr O Sr O Sr O Sr O Sr O Sr O Sr O Sr O Sr O Sr O Sr O Sr O Sr O Sr O Sr O Sr O Sr O Sr O Sr O Sr O Sr O Sr O Sr O Sr O Sr O Sr O Sr O Sr O Sr O Sr O Sr O Sr O Sr O Sr O Sr O Sr O Sr O Sr O Sr O Sr O Sr O Sr O Te Te Ba Ba Te Te Te Te Ba Ba Te Te Te Te Ba Ba Te Te Te Te Ba Ba Te Te Te Te Ba Ba Te Te Te Te Ba Ba Te Te Te Te Ba Ba Te Te Te Te Ba Ba Te Te Te Te Ba Ba Te Te Te Te Ba Ba Te Te Te Te Ba Ba Te Te Te Te Ba Ba Te Te Te Te Ba Ba Te Te Te Te Ba Ba Te Te", "substrate_atoms": 140, "positions_from_the_learned_potential_A": [[7.28, 0.0, 7.1], [1.82, 1.82, 7.17], [1.82, 1.82, 9.65], [7.28, 0.0, 9.65], [0.0, 0.0, 12.23], [1.82, 1.82, 12.23], [1.82, 1.82, 14.81], [0.0, 0.0, 14.81], [0.0, 0.0, 17.38], [1.82, 1.82, 17.38], [1.82, 1.82, 19.97], [0.0, 0.0, 19.96], [0.04, 0.05, 22.61], [1.87, 1.81, 22.45], [7.28, 3.64, 7.1], [1.82, 5.46, 7.17], [1.82, 5.46, 9.65], [7.28, 3.64, 9.65], [-0.0, 3.64, 12.23], [1.82, 5.46, 12.23], [1.82, 5.46, 14.81], [-0.0, 3.64, 14.81], [-0.0, 3.64, 17.38], [1.82, 5.46, 17.38], [1.82, 5.46, 19.97], [0.02, 3.64, 19.94], [7.27, 3.64, 22.56], [1.87, 5.48, 22.46], [7.28, 7.28, 7.1], [1.82, 9.1, 7.17], [1.82, 9.1, 9.65], [7.28, 7.28, 9.65], [-0.0, 7.28, 12.23], [1.82, 9.1, 12.23], [1.82, 9.1, 14.81], [-0.0, 7.28, 14.81], [-0.0, 7.28, 17.38], [1.82, 9.1, 17.38], [1.8, 9.11, 19.98], [0.0, 7.28, 19.96], [0.03, 7.24, 22.59], [1.83, 9.1, 22.45], [7.28, 10.92, 7.1], [1.82, 12.74, 7.17], [1.82, 12.74, 9.65], [7.28, 10.92, 9.65], [-0.0, 10.92, 12.23], [1.82, 12.74, 12.23], [1.82, 12.74, 14.81], [-0.0, 10.92, 14.81], [-0.0, 10.92, 17.38], [1.82, 12.74, 17.38], [1.79, 12.74, 19.98], [7.28, 10.91, 19.95], [7.25, 10.91, 22.67], [1.83, 12.75, 22.44], [7.28, 14.56, 7.1], [1.82, 16.38, 7.17], [1.82, 16.39, 9.65], [7.28, 14.56, 9.65], [-0.0, 14.56, 12.23], [1.82, 16.38, 12.23], [1.82, 16.38, 14.81], [-0.0, 14.56, 14.81], [-0.0, 14.56, 17.38], [1.82, 16.38, 17.38], [1.8, 16.37, 19.99], [7.28, 14.57, 19.95], [7.26, 14.56, 22.68], [1.83, 16.38, 22.45], [3.64, 0.0, 7.1], [5.46, 1.82, 7.17], [5.46, 1.82, 9.65], [3.64, 0.0, 9.65], [3.64, -0.0, 12.23], [5.46, 1.82, 12.23], [5.46, 1.82, 14.81], [3.64, -0.0, 14.81], [3.64, -0.0, 17.38], [5.46, 1.82, 17.38], [5.48, 1.81, 19.96], [3.65, 18.2, 19.95], [3.67, 18.2, 22.49], [5.46, 1.83, 22.39], [3.64, 3.64, 7.1], [5.46, 5.46, 7.17], [5.46, 5.46, 9.65], [3.64, 3.64, 9.65], [3.64, 3.64, 12.23], [5.46, 5.46, 12.23], [5.46, 5.46, 14.81], [3.64, 3.64, 14.81], [3.64, 3.64, 17.38], [5.46, 5.46, 17.38], [5.48, 5.47, 19.96], [3.64, 3.64, 19.95], [3.67, 3.64, 22.5], [5.46, 5.45, 22.4], [3.64, 7.28, 7.1], [5.46, 9.1, 7.17], [5.46, 9.1, 9.65], [3.64, 7.28, 9.65], [3.64, 7.28, 12.23], [5.46, 9.1, 12.23], [5.46, 9.1, 14.81], [3.64, 7.28, 14.81], [3.64, 7.28, 17.38], [5.46, 9.1, 17.38], [5.47, 9.11, 19.96], [3.65, 7.28, 19.94], [3.67, 7.28, 22.49], [5.39, 9.11, 22.4], [3.64, 10.92, 7.1], [5.46, 12.74, 7.17], [5.46, 12.74, 9.65], [3.64, 10.92, 9.65], [3.64, 10.92, 12.23], [5.46, 12.74, 12.23], [5.46, 12.74, 14.81], [3.64, 10.92, 14.81], [3.64, 10.92, 17.38], [5.46, 12.74, 17.38], [5.48, 12.74, 19.97], [3.63, 10.92, 19.95], [3.63, 10.93, 22.49], [5.43, 12.74, 22.4], [3.64, 14.56, 7.1], [5.46, 16.38, 7.17], [5.46, 16.39, 9.65], [3.64, 14.56, 9.65], [3.64, 14.56, 12.23], [5.46, 16.38, 12.23], [5.46, 16.38, 14.81], [3.64, 14.56, 14.81], [3.64, 14.56, 17.38], [5.46, 16.38, 17.38], [5.48, 16.38, 19.97], [3.63, 14.57, 19.95], [3.62, 14.55, 22.5], [5.38, 16.38, 22.42], [0.67, 8.13, 48.9], [5.67, 12.69, 48.9], [3.17, 10.41, 47.79], [3.17, 5.85, 47.78], [5.87, 8.13, 47.05], [0.46, 3.58, 47.05], [4.13, 12.68, 45.33], [2.21, 8.13, 45.33], [6.81, 5.85, 44.36], [6.81, 10.4, 44.36], [2.17, 3.58, 43.35], [4.17, 8.13, 43.35], [0.53, 8.13, 41.75], [5.81, 12.68, 41.75], [3.17, 10.4, 40.77], [3.17, 5.85, 40.77], [5.81, 8.13, 39.79], [0.53, 12.68, 39.79], [4.17, 12.68, 38.19], [2.17, 8.13, 38.19], [6.81, 5.85, 37.21], [6.81, 10.4, 37.21], [2.17, 12.68, 36.23], [4.17, 8.13, 36.23], [0.53, 8.13, 34.63], [5.81, 12.68, 34.63], [3.17, 10.4, 33.65], [3.17, 5.85, 33.65], [5.81, 8.13, 32.67], [0.53, 12.68, 32.67], [4.17, 12.68, 31.07], [2.17, 8.13, 31.07], [6.79, 5.83, 30.05], [6.79, 10.4, 30.1], [2.14, 12.69, 29.18], [4.19, 8.1, 29.14], [0.32, 8.19, 27.38], [5.91, 12.69, 27.39], [3.12, 10.41, 26.8], [3.09, 6.01, 26.6], [5.8, 8.64, 25.19], [0.71, 12.7, 25.48], [0.67, 17.23, 48.9], [5.67, 3.59, 48.9], [3.17, 1.3, 47.79], [3.17, 14.96, 47.78], [5.87, 17.23, 47.05], [0.46, 12.68, 47.05], [4.13, 3.58, 45.33], [2.21, 17.24, 45.33], [6.81, 14.95, 44.36], [6.81, 1.3, 44.36], [2.17, 12.68, 43.35], [4.17, 17.23, 43.35], [0.53, 17.23, 41.75], [5.81, 3.58, 41.75], [3.17, 1.3, 40.77], [3.17, 14.95, 40.77], [5.81, 17.23, 39.79], [0.53, 3.58, 39.79], [4.17, 3.58, 38.19], [2.17, 17.23, 38.19], [6.81, 14.95, 37.21], [6.81, 1.3, 37.21], [2.17, 3.58, 36.23], [4.17, 17.23, 36.23], [0.53, 17.23, 34.63], [5.81, 3.58, 34.63], [3.17, 1.3, 33.65], [3.17, 14.95, 33.65], [5.81, 17.23, 32.67], [0.53, 3.58, 32.67], [4.17, 3.58, 31.07], [2.17, 17.23, 31.07], [6.8, 14.96, 30.1], [6.8, 1.32, 30.05], [2.3, 3.58, 28.98], [4.2, 17.26, 29.15], [0.29, 17.17, 27.37], [5.59, 3.58, 27.28], [3.09, 1.14, 26.62], [3.12, 14.96, 26.8], [5.79, 16.75, 25.12], [0.68, 3.55, 25.82]], "relaxed_positions_A": [[7.28, 0.0, 7.1], [1.82, 1.82, 7.17], [1.82, 1.82, 9.65], [7.28, 0.0, 9.65], [0.0, 0.0, 12.23], [1.82, 1.82, 12.23], [1.82, 1.82, 14.81], [0.0, 0.0, 14.81], [0.0, 0.0, 17.38], [1.82, 1.82, 17.38], [1.82, 1.83, 19.94], [-0.01, -0.01, 19.99], [0.07, 0.09, 22.56], [1.87, 1.81, 22.44], [7.28, 3.64, 7.1], [1.82, 5.46, 7.17], [1.82, 5.46, 9.65], [7.28, 3.64, 9.65], [0.0, 3.64, 12.23], [1.82, 5.46, 12.23], [1.82, 5.46, 14.81], [0.0, 3.64, 14.81], [0.0, 3.64, 17.38], [1.82, 5.46, 17.38], [1.82, 5.45, 19.94], [0.02, 3.64, 19.96], [7.26, 3.64, 22.55], [1.87, 5.47, 22.45], [7.28, 7.28, 7.1], [1.82, 9.1, 7.17], [1.82, 9.1, 9.65], [7.28, 7.28, 9.65], [0.0, 7.28, 12.23], [1.82, 9.1, 12.23], [1.82, 9.1, 14.81], [0.0, 7.28, 14.81], [0.0, 7.28, 17.38], [1.82, 9.1, 17.38], [1.81, 9.11, 19.97], [-0.0, 7.29, 19.99], [0.07, 7.19, 22.56], [1.82, 9.1, 22.43], [7.28, 10.92, 7.1], [1.82, 12.74, 7.17], [1.82, 12.74, 9.65], [7.28, 10.92, 9.65], [0.0, 10.92, 12.23], [1.82, 12.74, 12.23], [1.82, 12.74, 14.81], [0.0, 10.92, 14.81], [0.0, 10.92, 17.38], [1.82, 12.74, 17.38], [1.79, 12.74, 19.94], [7.27, 10.91, 19.98], [7.29, 10.95, 22.61], [1.83, 12.74, 22.41], [7.28, 14.56, 7.1], [1.82, 16.38, 7.17], [1.82, 16.39, 9.65], [7.28, 14.56, 9.65], [0.0, 14.56, 12.23], [1.82, 16.38, 12.23], [1.82, 16.38, 14.81], [0.0, 14.56, 14.81], [0.0, 14.56, 17.38], [1.82, 16.38, 17.38], [1.8, 16.38, 19.97], [7.27, 14.57, 19.99], [7.29, 14.52, 22.62], [1.82, 16.38, 22.43], [3.64, 0.0, 7.1], [5.46, 1.82, 7.17], [5.46, 1.82, 9.65], [3.64, 0.0, 9.65], [3.64, 0.0, 12.23], [5.46, 1.82, 12.23], [5.46, 1.82, 14.81], [3.64, 0.0, 14.81], [3.64, 0.0, 17.38], [5.46, 1.82, 17.38], [5.48, 1.82, 19.94], [3.65, 18.19, 19.96], [3.63, 18.24, 22.46], [5.46, 1.83, 22.38], [3.64, 3.64, 7.1], [5.46, 5.46, 7.17], [5.46, 5.46, 9.65], [3.64, 3.64, 9.65], [3.64, 3.64, 12.23], [5.46, 5.46, 12.23], [5.46, 5.46, 14.81], [3.64, 3.64, 14.81], [3.64, 3.64, 17.38], [5.46, 5.46, 17.38], [5.48, 5.46, 19.94], [3.63, 3.64, 19.96], [3.67, 3.64, 22.48], [5.46, 5.44, 22.38], [3.64, 7.28, 7.1], [5.46, 9.1, 7.17], [5.46, 9.1, 9.65], [3.64, 7.28, 9.65], [3.64, 7.28, 12.23], [5.46, 9.1, 12.23], [5.46, 9.1, 14.81], [3.64, 7.28, 14.81], [3.64, 7.28, 17.38], [5.46, 9.1, 17.38], [5.47, 9.1, 19.95], [3.65, 7.29, 19.96], [3.63, 7.24, 22.46], [5.35, 9.11, 22.51], [3.64, 10.92, 7.1], [5.46, 12.74, 7.17], [5.46, 12.74, 9.65], [3.64, 10.92, 9.65], [3.64, 10.92, 12.23], [5.46, 12.74, 12.23], [5.46, 12.74, 14.81], [3.64, 10.92, 14.81], [3.64, 10.92, 17.38], [5.46, 12.74, 17.38], [5.47, 12.74, 19.96], [3.64, 10.91, 19.98], [3.6, 10.96, 22.49], [5.41, 12.74, 22.38], [3.64, 14.56, 7.1], [5.46, 16.38, 7.17], [5.46, 16.39, 9.65], [3.64, 14.56, 9.65], [3.64, 14.56, 12.23], [5.46, 16.38, 12.23], [5.46, 16.38, 14.81], [3.64, 14.56, 14.81], [3.64, 14.56, 17.38], [5.46, 16.38, 17.38], [5.47, 16.38, 19.95], [3.64, 14.57, 19.98], [3.6, 14.52, 22.49], [5.35, 16.37, 22.51], [0.75, 8.15, 48.83], [5.74, 12.7, 48.83], [3.25, 10.42, 47.72], [3.24, 5.87, 47.72], [5.95, 8.15, 46.98], [0.54, 3.59, 46.98], [4.2, 12.69, 45.27], [2.29, 8.15, 45.27], [6.88, 5.87, 44.3], [6.88, 10.42, 44.3], [2.24, 3.59, 43.28], [4.24, 8.14, 43.28], [0.6, 8.14, 41.68], [5.88, 12.69, 41.68], [3.24, 10.42, 40.7], [3.25, 5.87, 40.7], [5.88, 8.14, 39.72], [0.6, 12.7, 39.72], [4.24, 12.69, 38.12], [2.24, 8.14, 38.12], [6.88, 5.87, 37.14], [6.89, 10.42, 37.15], [2.24, 12.7, 36.17], [4.24, 8.14, 36.17], [0.6, 8.14, 34.56], [5.88, 12.69, 34.56], [3.24, 10.42, 33.59], [3.25, 5.87, 33.59], [5.88, 8.14, 32.61], [0.6, 12.7, 32.61], [4.24, 12.69, 31.01], [2.24, 8.14, 31.01], [6.88, 5.86, 29.95], [6.86, 10.39, 30.0], [2.19, 12.7, 29.14], [4.28, 8.12, 29.07], [0.26, 8.18, 27.27], [5.89, 12.7, 27.35], [3.04, 10.39, 26.73], [3.05, 6.06, 26.54], [5.65, 8.83, 24.73], [0.68, 12.72, 25.44], [0.75, 17.25, 48.83], [5.74, 3.6, 48.83], [3.25, 1.32, 47.72], [3.24, 14.97, 47.72], [5.95, 17.25, 46.98], [0.54, 12.69, 46.98], [4.2, 3.59, 45.27], [2.29, 17.25, 45.27], [6.88, 14.97, 44.3], [6.88, 1.32, 44.3], [2.24, 12.7, 43.28], [4.24, 17.25, 43.28], [0.6, 17.24, 41.68], [5.88, 3.59, 41.68], [3.24, 1.32, 40.7], [3.25, 14.97, 40.7], [5.88, 17.25, 39.72], [0.6, 3.59, 39.72], [4.24, 3.59, 38.12], [2.24, 17.24, 38.12], [6.88, 14.97, 37.14], [6.89, 1.32, 37.15], [2.24, 3.59, 36.17], [4.24, 17.25, 36.17], [0.6, 17.24, 34.56], [5.88, 3.59, 34.56], [3.24, 1.32, 33.59], [3.25, 14.97, 33.59], [5.88, 17.25, 32.61], [0.6, 3.59, 32.61], [4.24, 3.59, 31.01], [2.24, 17.24, 31.01], [6.87, 15.0, 30.01], [6.88, 1.32, 29.95], [2.37, 3.59, 28.92], [4.29, 17.27, 29.09], [0.27, 17.21, 27.28], [5.55, 3.6, 27.24], [3.06, 1.12, 26.56], [3.06, 15.01, 26.74], [5.65, 16.63, 24.73], [0.67, 3.57, 25.81]], "largest_force_eV_per_A": 0.032}, "run_times": ["structure search with the learned potential PET-MAD and D3 (224 atoms): 167 s on 16 vCPUs (Intel Xeon).", "r²SCAN+rVV10 potentials and edges of a bulk crystal in our DFT code, 2 runs (2 to 6 atoms): 6 to 13 s each on 16 vCPUs (Intel Xeon).", "HSE06 band edges of a bulk crystal in our DFT code, 2 runs (2 to 6 atoms): 6 to 25 s each on 16 vCPUs (AMD EPYC, Intel Xeon).", "r²SCAN+rVV10 relaxation of a slab in our DFT code, 3 runs (84 to 224 atoms): 105 to 3,849 s each on 16 vCPUs (AMD EPYC, Intel Xeon).", "r²SCAN+rVV10 single point of a slab in our DFT code (224 atoms): 659 s on 60 vCPUs (Intel Xeon).", "r²SCAN+rVV10 single point of a slab in our DFT code, 2 runs (84 to 140 atoms): 108 to 132 s each on 16 vCPUs (AMD EPYC, Intel Xeon)."]}